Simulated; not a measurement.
{"reaction": "SnH2Cl2 + H2 → SnH3Cl + HCl", "what": "Hydrogenolysis in the gas: one H of H2 takes the place of Cl on Sn, and that leaves with the other.", "about": "One reaction of two uncharged molecules in the gas. The first is a precursor for atomic layer or chemical vapour deposition, a fragment of one or the product of its earlier exchanges, and the other a co-reactant, etchant, by-product or radical that it may meet. Such reactions run where doses overlap, and are only analogues of those on a surface. The reaction was listed by rule, so the same pair may react faster in another way, and its molecules may never have been made. Each is taken as a monomer, though some, such as BH3 and many of Al's, dimerise. Formulas show which atoms are joined, and no multiple bonds.", "method": {"program": "PySCF 2.15.1, in Gaussian basis sets with density fitting. Elements beyond Kr have scalar-relativistic core potentials, and lighter ones no relativity.", "search": "The learned potential OrbMol-v2 searched each molecule's shapes, conformers and spins. It sought the path from random guesses with the bonds half made, and by drawing the free molecules together, and followed each saddle down on both sides. Isomers of one complex are taken to interconvert freely.", "structures": "The lowest few forms of each molecule and the lowest path's saddles were relaxed in ωB97X-D3(BJ), in def2-TZVP with def2-SVP on C and H. So were that path's intermediates, and the reactants' complex and the deepest one where the potential binds them by over 34 kJ/mol, in one whole spin. That functional also gave the harmonic vibrations (by finite differences), the dipoles, the Mayer bond orders and the Hirshfeld charges, whose free atoms are spherical, spin-restricted Hartree–Fock ones.", "energies": "Single points on those structures in def2-TZVPD, with no counterpoise correction. ωB97M-V is the main method, and each molecule has the spin that is lowest in it. Open shells are unrestricted, and so is a singlet saddle, pair's complex or molecule with a partly filled d shell, where ωB97X-D3(BJ) finds that lower. Those states were tested for stability only in that functional, from which the others start. The d⁰ molecules of Cr, Ru and Os were tested too, unless a doubt says otherwise, but are taken as open shells only where all four functionals prefer that by 8 kJ/mol or more, since exact exchange favours it. Other singlet molecules are restricted and untested. r²SCAN has no exact exchange, and usually puts barriers too low. Spin–orbit coupling is left out, but for the levels of free O, OH and halogen atoms, which are from separate first-order PBE0 runs in our DFT code.", "CCSD(T)": "On restricted Hartree–Fock orbitals with a frozen core, in def2-TZVPP, plus MP2's change on going to def2-QZVPP. It isn't extrapolated to a complete basis. Transition metals' outer s and p shells, and the d shells of Ga to Br and In to I, are correlated in these valence bases with no counterpoise correction, which overbinds their saddles and complexes (by up to 26 kJ/mol, or 39%, in a few tests in MP2).", "thermal_terms": "Ideal gases at 1 bar, of rigid rotors with unscaled harmonic vibrations, each in one conformer. The entropy of modes under about 100 cm⁻¹ is damped by Grimme's formula. All the methods share these terms.", "rates": "Transition-state theory from the free reactants over each saddle, with Eckart's tunnelling. That is in series with their meeting, as hard spheres 5 Å across, and with the products' parting, by detailed balance with such a meeting (or for a single product, with its falling apart at kT/h). They're forward rates, in the limit of high pressure, with any complex in a steady state. An error of 10 kJ/mol changes one eightfold at 300 °C. The shared entropies' error can be tenfold too, and isn't in the spread."}, "known_errors": ["Against measurements on small molecules, ωB97M-V missed three of our five marks. Its reaction enthalpies are off by 7 kJ/mol on average (8%) in 27 cases with no transition metal, which passed, and by 20 (24%) in 14 with one, which missed. Its 16 rates of abstraction are off threefold on average, which passed. Its 12 other rates are off twentyfold, and their changes between like cases by 106%, which missed. The worst are its only two of transition metals: Ti(NMe2)4 with NH3 is ten million times too slow, for no known reason, and Fe(CO)4 with H2, which changes spin, 20,000 times too fast. Its 20 activation energies are off by 7 kJ/mol (42%), which missed. In that order CCSD(T), which lacks that Ti case, is off by 6%, 16%, elevenfold, eightfold and 21%. Four more cases have no calculated rate. Nearly all the rates are of silanes and germanes, and none is of Mo, W, Ru, Rh or Ir, nor of an exchange between centres, a silylation, an addition to an oxo or a transfer of O.", "In 47 random cases with a rate, most of them small, a separate search from other random starts gave one over ten times higher in 1 (2%), by 300,000 times, and over ten times lower in 2.", "DFT refines only the potential's lowest saddle for a stage, unless that fails. "], "molecules": {"SnH2Cl2": {"spin": "singlet", "reacting_bonds": ["Sn–Cl 2.31 Å, order 0.98"], "charges_e": ["Sn +0.52"], "dipole_D": 2.67, "symmetry_number": 2}, "H2": {"spin": "singlet", "reacting_bonds": ["H–H 0.76 Å, order 1.00"], "dipole_D": 0.0, "symmetry_number": 2}, "SnH3Cl": {"spin": "singlet", "reacting_bonds": ["Sn–H 1.70 Å, order 0.94"], "charges_e": ["Sn +0.45"], "dipole_D": 2.55, "symmetry_number": 3}, "HCl": {"spin": "singlet", "reacting_bonds": ["H–Cl 1.28 Å, order 0.99"], "dipole_D": 1.26, "symmetry_number": 1}}, "reaction_enthalpy_at_298_K_kJ_mol": {"ωB97M-V": 70.2, "PW6B95-D3(BJ)": 74.8, "PBE0-D3(BJ)": 70.4, "r²SCAN-D4": 77.6, "CCSD(T)": 72.4, "range": "7.4 kJ/mol, 10% of their mean size", "signs": "agree"}, "of_which_zero_point_kJ_mol": 5.3, "reaction_entropy_at_298_K_J_mol_K": 18.6, "ωB97M-V_reaction_free_energy_at_1_bar_kJ_mol": {"100 °C": 63.2, "200 °C": 61.6, "300 °C": 60.1, "400 °C": 58.8}, "paths": [{"whole_spin": "singlet", "tries": 192, "path": "The lowest found. A lower one may exist.", "stages": [{"saddle_between": "the reactants' complex and the products' complex, by descents in DFT", "imaginary_mode_cm-1": "1014i", "enthalpy_over_the_free_reactants_at_298_K_kJ_mol": {"ωB97M-V": 175.6, "PW6B95-D3(BJ)": 170.1, "PBE0-D3(BJ)": 157.5, "r²SCAN-D4": 156.2, "CCSD(T)": 179.6, "range": "23.4 kJ/mol, 14% of their mean size", "signs": "agree"}, "of_which_zero_point_kJ_mol": 7.8, "entropy_at_298_K_J_mol_K": -110.9, "parting": ["Sn–Cl 2.71 Å, order 0.49", "H–H 0.95 Å, order 0.45"], "forming": ["Sn–H 1.92 Å, order 0.44", "H–Cl 1.67 Å, order 0.34"], "other_bonds_between_the_two": ["Sn–H 2.08 Å, order 0.18"], "charge_on_the_first_reactants_atoms_e": -0.06, "structure_Å": "Sn 0.00 0.00 0.00; Cl -1.22 2.34 0.65; Cl 1.09 -1.39 -1.54; H -1.46 -0.78 0.25; H 1.22 0.39 1.09; H -0.11 1.28 -1.43; H -0.55 1.84 -0.80"}]}], "rates": {"°C": [100, 200, 300, 400], "log10_rate_constant_cm3_per_molecule_and_s": {"ωB97M-V": [-36.5, -31.3, -27.9, -25.4], "PW6B95-D3(BJ)": [-35.7, -30.7, -27.4, -25.0], "PBE0-D3(BJ)": [-34.0, -29.3, -26.2, -24.0], "r²SCAN-D4": [-33.8, -29.1, -26.1, -23.9], "CCSD(T)": [-37.1, -31.7, -28.2, -25.8], "range": [3.3, 2.6, 2.1, 1.9]}, "ωB97M-V_log10_chance_per_collision": [-27.7, -22.5, -19.2, -16.8], "ωB97M-V_limited_at_300_°C_by": "a saddle", "ωB97M-V_tunnelling_factor_at_the_highest_saddle": [2.1, 1.5, 1.3, 1.2]}, "run_times": ["search over shapes, conformers and spins, with the learned potential OrbMol-v2, 4 runs (2 to 5 atoms): 10 to 18 s each on 4 vCPUs (AMD EPYC, Intel Xeon).", "ωB97X-D3(BJ) relaxations and vibrations, and single points in four functionals, in PySCF, 4 runs (2 to 5 atoms): 8 to 122 s each on 4 vCPUs (AMD EPYC).", "search for a reaction's path, with the learned potential OrbMol-v2, 2 runs (7 atoms): 134 to 185 s each on 16 vCPUs (AMD EPYC).", "ωB97X-D3(BJ) saddle search and vibrations, and single points in four functionals, in PySCF (7 atoms): 491 s on 4 vCPUs (AMD EPYC).", "CCSD(T) in a triple-zeta basis, and MP2 in that and a quadruple-zeta one, in PySCF (7 atoms): 112 s on 8 vCPUs (AMD EPYC).", "CCSD(T) in a triple-zeta basis, and MP2 in that and a quadruple-zeta one, in PySCF, 4 runs (2 to 5 atoms): 4 to 123 s each on 4 vCPUs (AMD EPYC)."]}